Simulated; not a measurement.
{"reaction": "Ni(PF3)3 + SiH2Cl2 → Ni(SiH2Cl)Cl(PF3)3", "what": "Oxidative addition in the gas: the metal inserts into the Si–Cl bond of SiH2Cl2.", "about": "One reaction of two uncharged molecules in the gas. The first is a precursor for atomic layer or chemical vapour deposition, a fragment of one or the product of its earlier exchanges, and the other a co-reactant, etchant, by-product or radical that it may meet. Such reactions run where doses overlap, and are only analogues of those on a surface. The reaction was listed by rule, so the same pair may react faster in another way, and its molecules may never have been made. Each is taken as a monomer, though some, such as BH3 and many of Al's, dimerise. Formulas show which atoms are joined, and no multiple bonds.", "method": {"program": "PySCF 2.15.1, in Gaussian basis sets with density fitting. Elements beyond Kr have scalar-relativistic core potentials, and lighter ones no relativity.", "search": "The learned potential OrbMol-v2 searched each molecule's shapes, conformers and spins. It sought the path from random guesses with the bonds half made, and by drawing the free molecules together, and followed each saddle down on both sides. Isomers of one complex are taken to interconvert freely.", "structures": "The lowest few forms of each molecule and the lowest path's saddles were relaxed in ωB97X-D3(BJ), in def2-TZVP with def2-SVP on C and H. So were that path's intermediates, and the reactants' complex and the deepest one where the potential binds them by over 34 kJ/mol, in one whole spin. That functional also gave the harmonic vibrations (by finite differences), the dipoles, the Mayer bond orders and the Hirshfeld charges, whose free atoms are spherical, spin-restricted Hartree–Fock ones.", "energies": "Single points on those structures in def2-TZVPD, with no counterpoise correction. ωB97M-V is the main method, and each molecule has the spin that is lowest in it. Open shells are unrestricted, and so is a singlet saddle, pair's complex or molecule with a partly filled d shell, where ωB97X-D3(BJ) finds that lower. Those states were tested for stability only in that functional, from which the others start. The d⁰ molecules of Cr, Ru and Os were tested too, unless a doubt says otherwise, but are taken as open shells only where all four functionals prefer that by 8 kJ/mol or more, since exact exchange favours it. Other singlet molecules are restricted and untested. r²SCAN has no exact exchange, and usually puts barriers too low. Spin–orbit coupling is left out, but for the levels of free O, OH and halogen atoms, which are from separate first-order PBE0 runs in our DFT code.", "thermal_terms": "Ideal gases at 1 bar, of rigid rotors with unscaled harmonic vibrations, each in one conformer. The entropy of modes under about 100 cm⁻¹ is damped by Grimme's formula. All the methods share these terms."}, "known_errors": ["Against measurements on small molecules, ωB97M-V missed three of our five marks. Its reaction enthalpies are off by 7 kJ/mol on average (8%) in 27 cases with no transition metal, which passed, and by 20 (24%) in 14 with one, which missed. Its 16 rates of abstraction are off threefold on average, which passed. Its 12 other rates are off twentyfold, and their changes between like cases by 106%, which missed. The worst are its only two of transition metals: Ti(NMe2)4 with NH3 is ten million times too slow, for no known reason, and Fe(CO)4 with H2, which changes spin, 20,000 times too fast. Its 20 activation energies are off by 7 kJ/mol (42%), which missed. In that order CCSD(T), which lacks that Ti case, is off by 6%, 16%, elevenfold, eightfold and 21%. Four more cases have no calculated rate. Nearly all the rates are of silanes and germanes, and none is of Mo, W, Ru, Rh or Ir, nor of an exchange between centres, a silylation, an addition to an oxo or a transfer of O.", "In 47 random cases with a rate, most of them small, a separate search from other random starts gave one over ten times higher in 1 (2%), by 300,000 times, and over ten times lower in 2.", "DFT refines only the potential's lowest saddle for a stage, unless that fails. "], "molecules": {"Ni(PF3)3": {"spin": "singlet", "dipole_D": 0.12, "symmetry_number": 6}, "SiH2Cl2": {"spin": "singlet", "reacting_bonds": ["Si–Cl 2.04 Å, order 1.18"], "charges_e": ["Si +0.35"], "dipole_D": 1.23, "symmetry_number": 2}, "Ni(SiH2Cl)Cl(PF3)3": {"spin": "singlet", "reacting_bonds": ["Ni–Si 2.22 Å, order 0.82", "Ni–Cl 2.23 Å, order 0.79"], "charges_e": ["Ni -0.20"], "dipole_D": 2.47, "symmetry_number": 1}}, "the_parted_bond_in_the_product": "Si–Cl 4.44 Å, order 0.04", "reaction_enthalpy_at_298_K_kJ_mol": {"ωB97M-V": 11.9, "PW6B95-D3(BJ)": 13.8, "PBE0-D3(BJ)": 5.1, "r²SCAN-D4": -14.2, "range": "28.0 kJ/mol, 249% of their mean size", "signs": "differ"}, "of_which_zero_point_kJ_mol": 5.6, "reaction_entropy_at_298_K_J_mol_K": -188.6, "ωB97M-V_reaction_free_energy_at_1_bar_kJ_mol": {"100 °C": 82.8, "200 °C": 102.3, "300 °C": 121.6, "400 °C": 140.8}, "paths": [{"whole_spin": "singlet", "tries": 240, "path": "None was found, which doesn't show that the reaction is slow.", "lowest_complexes_found": [{"what": "the reactants' complex", "enthalpy_over_the_free_reactants_at_298_K_kJ_mol": {"ωB97M-V": -65.1, "PW6B95-D3(BJ)": -57.7, "PBE0-D3(BJ)": -74.4, "r²SCAN-D4": -89.4, "range": "31.7 kJ/mol, 44% of their mean size", "signs": "agree"}, "entropy_at_298_K_J_mol_K": -173.1, "parting": ["Si–Cl 2.05 Å, order 1.17"], "forming": ["Ni–Si 2.30 Å, order 0.60", "Ni–Cl 3.64 Å, order 0.00"], "other_bonds_between_the_two": ["Ni–H 1.54 Å, order 0.43"], "charge_on_the_first_reactants_atoms_e": 0.07}]}], "doubts": ["Some of these results are doubtful; see the notes after them."], "notes_on_the_results": {"doubts": ["In ωB97X-D3(BJ) Ni(SiH2Cl)Cl(PF3)3 has a singlet form at least 50 kJ/mol lower, in which a new Cl–Si bond has formed, so it may not last."]}, "run_times": ["search over shapes, conformers and spins, with the learned potential OrbMol-v2, 3 runs (5 to 18 atoms): 13 to 105 s each on 4 vCPUs (AMD EPYC, Intel Xeon).", "ωB97X-D3(BJ) relaxations and vibrations, and single points in four functionals, in PySCF, 2 runs (13 to 18 atoms): 1,761 to 9,156 s each on 32 vCPUs (AMD EPYC).", "ωB97X-D3(BJ) relaxations and vibrations, and single points in four functionals, in PySCF (5 atoms): 66 s on 4 vCPUs (AMD EPYC).", "search for a reaction's path, with the learned potential OrbMol-v2, 2 runs (18 atoms): 477 to 1,062 s each on 16 vCPUs (AMD EPYC, Intel Xeon).", "ωB97X-D3(BJ) relaxation of a complex, its vibrations, and single points in four functionals, in PySCF (18 atoms): 5,558 s on 32 vCPUs (AMD EPYC)."]}